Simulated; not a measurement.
{"series": "Adsorption of compounds of Hf on hydroxylated monoclinic HfO₂(001), with 7.6 bridging OH per nm²", "what_changes": "the ligands", "about": "These values are gathered from the members' own records, and the series may have further members that aren't given here. A pair of members is compared in the methods that have both. The methods disagree on it if two put it in opposite orders, each by more than any stated margin, and it's otherwise too close to tell if one is within that margin. Signs are counted likewise. A percentage is null where the mean size is within the margin. Agreement between methods doesn't show that they're right.", "quantities": [{"quantity": "adsorption energy, in eV", "methods_and_checks": ["Plane-wave PAW DFT, with one adsorbate in a periodic slab's cell. A learned potential proposed the poses, r²SCAN+rVV10 relaxed the best, and the other functionals took its lowest structure, which they relaxed again on metals and left as it was elsewhere, so another form may be lower in them. Each value is for the lowest structure found in which the adsorbate stays whole, counted from the clean slab and the free adsorbate, and is negative for binding. A member that reacted in every start, or in effect in its lowest structure, is missing. Reactions weren't searched for and no barrier was calculated, so a member with no remark on a lower product may be only metastable too. Members can also differ in their cell, as each one's coverage shows, and unlike surfaces in their slab's thickness and in how fully they're ended."], "members": [{"member": "HfCl4", "note": "0.9 per nm²; Hf bonded to the surface's O at 2.05 Å, hydrogen-bonded, with 1 Hf–Cl bond much stretched; its class is unchecked against measurements; its own record has a doubt", "r²SCAN+rVV10": -2.85, "rev-vdW-DF2": -2.35, "RPBE-D3": -1.93, "HSE06-D3": -3.06, "ωB97M-V": -3.08}, {"member": "Hf(NMe2)4", "note": "0.9 per nm²; Hf bonded to the surface's O at 2.17 Å; the search also met a lower product of a reaction, at -2.95 eV in r²SCAN+rVV10; its class is unchecked against measurements", "r²SCAN+rVV10": -2.41, "rev-vdW-DF2": -1.74, "RPBE-D3": -1.65, "HSE06-D3": -2.5, "ωB97M-V": -2.74}, {"member": "HfCp(NMe2)3", "note": "0.9 per nm²; Hf bonded to the surface's O at 2.20 Å, with 3 Hf–C bonds much stretched; without the slab its periodic images attract it by 0.12 eV in r²SCAN+rVV10; the search also met a lower product of a reaction, at -1.85 eV in r²SCAN+rVV10; its class is unchecked against measurements; its own record has a doubt", "r²SCAN+rVV10": -1.4, "rev-vdW-DF2": -0.88, "RPBE-D3": -0.9, "HSE06-D3": -1.57, "ωB97M-V": -1.56}], "agreement": {"margin": 0.05, "all methods": {"on_each_member's_sign": {"agree": 3, "disagree": 0}, "on_each_pair's_order": {"agree": 3, "disagree": 0}}, "rev-vdW-DF2 against r²SCAN+rVV10": {"on_each_member's_sign": {"agree": 3, "disagree": 0}, "on_each_pair's_order": {"agree": 3, "disagree": 0}, "mean_difference": 0.563, "mean_absolute_difference_as_percent_of_the_mean_size": 25.4, "mean_absolute_difference_in_changes_between_members_as_percent_of_their_mean_size": 11.7}, "RPBE-D3 against r²SCAN+rVV10": {"on_each_member's_sign": {"agree": 3, "disagree": 0}, "on_each_pair's_order": {"agree": 3, "disagree": 0}, "mean_difference": 0.727, "mean_absolute_difference_as_percent_of_the_mean_size": 32.7, "mean_absolute_difference_in_changes_between_members_as_percent_of_their_mean_size": 29.0}, "HSE06-D3 against r²SCAN+rVV10": {"on_each_member's_sign": {"agree": 3, "disagree": 0}, "on_each_pair's_order": {"agree": 3, "disagree": 0}, "mean_difference": -0.157, "mean_absolute_difference_as_percent_of_the_mean_size": 7.1, "mean_absolute_difference_in_changes_between_members_as_percent_of_their_mean_size": 8.3}, "ωB97M-V against r²SCAN+rVV10": {"on_each_member's_sign": {"agree": 3, "disagree": 0}, "on_each_pair's_order": {"agree": 3, "disagree": 0}, "mean_difference": -0.24, "mean_absolute_difference_as_percent_of_the_mean_size": 10.8, "mean_absolute_difference_in_changes_between_members_as_percent_of_their_mean_size": 11.7}}}]}